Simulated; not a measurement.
{"formula": "MgZn2Rh3O8", "space_group": "R-3m", "property": "altermagnetism and spin splitting", "method": {"name": "r²SCAN", "program": "dft", "known_error": "Its classing of a given order agreed with a second analysis for all 137 antiferromagnets in our tests, so it is as sure as the calculated order and structure."}, "notes": ["These values belong to the calculated collinear order, which may well not be the real one, and another order would have others.", "The remaining notes are on the crystal's structure and ground state.", "Without a U, r²SCAN can turn an insulating oxide or halide with moments into a metal.", "r²SCAN can give a metal moments that are too large, or that the real one lacks, and can choose the wrong order."], "caution": "The crystal's structure or ground state is in some doubt; see the notes after the results.", "values": {"is_altermagnet": false, "largest_spin_moment_within_a_sphere_μB": 0.17}, "structure": {"cell": {"a": 6.06, "c": 14.317}, "sites": [["Mg", "3a", 0, 0, 0], ["Zn", "6c", 0, 0, 0.3827], ["Rh", "9d", 0.5, 0, 0.5], ["O", "6c", 0, 0, 0.2412], ["O", "18h", 0.1544, 0.8456, 0.0889]], "relaxed_in": "r²SCAN", "starting_structure": "a guess, made by putting other elements into another crystal's structure, and relaxing or resizing it with learned potentials"}, "ground_state": {"method": "r²SCAN", "program": "dft", "energy_above_hull_meV_per_atom": 0, "magnetic_order": "antiferromagnetic", "kind_of_order_is_decided_in_this_method": false}, "notes_on_the_results": {"notes": ["In the calculated order, spins are parallel out to 3.03 Å, and opposed in all of the Rh–Rh pairs at 5.08 Å and in none at 5.25 Å. The real crystal's pattern can be another.", "It isn't an altermagnet, since a translation takes one spin's atoms to the other's, which makes the two spins' bands the same at every k-point. None of the orders that were searched is one.", "The remaining notes are on the crystal's structure and ground state.", "The magnetic order is undecided, since the lowest states are too close to rank with confidence.", "The ground state's Fermi level lies about 0.2 eV below a gap of about 1.3 eV, with 2 holes between them for every 28 atoms."]}}